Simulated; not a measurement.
{"material": "R-3m PtCoO₂(01-12) on P2₁/c ZrO₂(11-1)", "family": "metals on semiconductors and insulators", "design": {"substrate": "ZrO2", "film": "PtCoO2", "fit": 1}, "method": "One abrupt interface between two stoichiometric slabs in vacuum, at 0 K, with the film strained to the substrate. Indices are on the axes of each space group's standard setting. Each crystal was relaxed beforehand in r²SCAN+rVV10 in VASP. The learned potential PET-MAD ranked its faces and endings, and with D3 chose the arrangement, and but for magnetic metals and some other magnets set the film's thinning and inner displacements and each slab's far face, which DFT holds as they are. r²SCAN+rVV10 in our DFT code (PAW, 480 eV, dipole correction) relaxed up to 6 Å on each side of the interface, and the same atoms of each slab alone, for up to three pairs of endings. The values are those of the pair with the highest work of separation less the cost of its two cuts, which is the potential's less what the bare slabs gain in DFT. Band edges are those of the unstrained bulk crystals in HSE06, plus any spin–orbit shift from r²SCAN in VASP, lined up by the atoms' potentials in each slab's middle, and followed to the interface along any field there.", "check_against_measurements": {"summary": "The barriers were compared with published measurements on 249 pairs, whatever face was measured and with a pair's two barriers related by its measured gap, and were 0.45 eV off for electrons and 0.53 for holes (root mean square), with the largest misses on wide gaps. Their differences between two substrates under one metal beat predicting none, though for electrons only narrowly without the gaps of over 5 eV, but those between two metals on one substrate didn't: they were 0.44 eV off against 0.38, though 70% of those measured at 0.2 eV or more had the right sign. The works were compared with those of 62 pairs, mostly from liquid drops on ceramics or glass and then raised by 28% (the median by which the solid metals' calculated surface energies exceed their liquids' measured surface tensions), and were 0.76 J/m² too high on average, most of all on nitrides, SiC and diamond, and their differences were worse than predicting none (1.04 against 0.54 J/m²). The dipole is unchecked. Where two metals' barriers were calculated to differ by 0.65 eV or more, the measured difference was typically a third of that, so a ranking of metals is the calculation's, and may not hold in real contacts. The 25 electron barriers that were calculated at 0.6 eV or less, with 1.5 eV or more for holes, were 0.5 eV too low on average. About a fifth of the library was added after this comparison: most of its magnets, ordered alloys and semimetals, every crystal of over 24 atoms, and those with Pr, Nd or a noble gas. Eleven electron barriers with those metals, seven of them Cr's, were then 0.77 eV off, or 0.43 without Cr on BN, which was 2.2 eV too low. Three more were stopped unfinished.", "properties": {"electron barrier": {"bar": "missed, with an error in a change of substrate of 0.63 eV, against a bar of 0.40 and 1.31 for predicting no change", "least_change_taken_as_resolved": "0.65 eV"}, "hole barrier": {"bar": "missed, with an error in a change of substrate of 0.80 eV, against a bar of 0.40 and 1.71 for predicting no change", "least_change_taken_as_resolved": "0.8 eV"}}, "failed": {"a barrier's change between two metals on one substrate": "an error of 0.44 eV, against a bar of 0.40 and 0.38 for predicting no change", "work of separation": "an error in a change of 1.04 J/m², against a bar of 0.45 and 0.54 for predicting no change"}}, "warnings": ["Nothing tests how far the two crystals would react in time, or whether this interface could be grown. Other faces, endings or oxygen contents can give very different values."], "caution": "Some of these results are doubtful; see the notes after them.", "substrate": {"formula": "ZrO2", "space_group": "P2_1/c", "lattice_lengths_A": [5.141, 5.22, 5.318], "face": "(11-1)", "cells_in_the_ending": 1, "outer_planes_before_relaxing": "O, O₂ at 0.5 Å, Zr₂O at 1.0 Å, Zr₂O at 1.4 Å", "on_the_relaxed_bare_face": "each element's outermost atom lies at a depth of 0.0 Å for O and 0.9 Å for Zr", "hse06_gap_eV": 5.2, "r2scan_rvv10_gap_without_spin_orbit_coupling_eV": 4.13, "spin_orbit_coupling_included": true, "bare_ionisation_energy_eV": 7.84, "bare_electron_affinity_eV": 2.64}, "film": {"formula": "PtCoO2", "space_group": "R-3m", "lattice_lengths_A": [2.815, 2.815, 17.819], "face": "(01-12)", "cells_in_the_ending": 1, "outer_planes_before_relaxing": "O, PtCo at 0.5 Å, O at 1.1 Å, O at 2.4 Å", "on_the_relaxed_bare_face": "each element's outermost atom lies at a depth of 0.0 Å for O, 0.5 Å for Co and 0.6 Å for Pt", "note": "The lattice lengths are the unstrained crystal's, and the bare levels the strained film's.", "bare_work_function_eV": 5.0}, "fit": "5 cells of PtCoO₂(01-12) on 2 of ZrO₂(11-1), with [20-2-1] along [101], in 89.0 Å² and 244 atoms; the film is strained by +4.2% and −1.5% in the plane and −0.7% along its normal", "values": {"electron_barrier_eV": 2.12, "hole_barrier_eV": 3.09, "work_of_separation_J_per_m2": 1.7, "shortest_distance_across_A": 1.86, "interface_dipole_eV": 0.25}, "standard_errors": {}, "definitions": {"electron_barrier_eV": "The substrate's conduction edge less the Fermi level.", "hole_barrier_eV": "The Fermi level less the substrate's valence edge.", "work_of_separation_J_per_m2": "The energy to part the interface into two relaxed slabs, with the film still strained.", "shortest_distance_across_A": "The shortest distance between an atom of the substrate and one of the film.", "interface_dipole_eV": "How far joining raises the film's levels against the substrate's, from where a common vacuum level puts them."}, "search": ["the learned potential PET-MAD, with D3's dispersion, relaxed 32 placings, and has a work of separation of 1.74 J/m² for this one", "ZrO₂ ends, before relaxing and in one cell of its face, in O, O₂ at 0.5 Å, Zr₂O at 1.0 Å, Zr₂O at 1.4 Å", "PtCoO₂ ends, before relaxing and in one cell of its face, in O, PtCo at 0.5 Å, O at 1.1 Å, O at 2.4 Å"], "other_endings": [], "bonding": "shortest distance across 1.86 Å (Co–O, the film's atom first); contacts within 1.17 times their covalent radii and 0.7 Å of both atoms' shortest: Co–O 4.5 per nm² at 1.86–2.01 Å, O–Zr 5.6 per nm² at 2.14–2.73 Å, Pt–O 1.1 per nm² at 2.27 Å, Pt–Zr 2.2 per nm² at 3.07–3.31 Å", "structure": {"cell_A": [[6.774, 0.0, 0.0], [-0.273, 13.133, 0.0], [0.0, 0.0, 43.2]], "symbols": "O O O Zr O Zr Zr O Zr O O O O O O Zr O Zr Zr O Zr O O O O O O Zr O Zr Zr O Zr O O O O O O Zr O Zr Zr O Zr O O O O O O Zr O Zr Zr O Zr O O O O O O Zr O Zr Zr O Zr O O O O O O Zr O Zr Zr O Zr O O O O O O Zr O Zr Zr O Zr O O O O O O Zr O Zr Zr O Zr O O O O O O Zr O Zr Zr O Zr O O O O O O Zr O Zr Zr O Zr O O O O O O Zr O Zr Zr O Zr O O O O Co Pt O O Co Pt O O Co Pt O O Co Pt O O Co Pt O O Co Pt O O Co Pt O O Co Pt O O Co Pt O O Co Pt O O Co Pt O O Co Pt O O Co Pt O O Co Pt O O Co Pt O O Co Pt O O Co Pt O O Co Pt O O Co Pt O O Co Pt O O Co Pt O O Co Pt O O Co Pt O O Co Pt O O Co Pt O", "substrate_atoms": 144, "positions_from_the_learned_potential_A": [[4.4, 2.14, 6.75], [1.41, 1.27, 7.19], [6.15, 4.51, 7.28], [6.16, 2.23, 7.64], [6.01, 0.11, 7.67], [4.51, 5.89, 7.91], [1.16, 5.18, 8.19], [3.12, 4.3, 7.89], [3.01, 2.24, 8.18], [3.23, 0.07, 8.71], [1.01, 3.2, 8.89], [4.98, 2.36, 9.24], [4.26, 6.18, 9.88], [1.47, 5.46, 10.27], [2.77, 2.03, 10.47], [6.24, 6.39, 10.81], [6.05, 4.34, 10.96], [1.25, 3.4, 11.05], [4.73, 2.78, 11.24], [6.7, 1.85, 11.36], [2.96, 6.4, 11.51], [3.22, 4.19, 11.83], [4.5, 0.75, 12.01], [4.93, 6.53, 12.39], [1.03, 3.82, 13.07], [4.98, 3.03, 13.45], [2.74, 6.17, 13.64], [2.99, 3.96, 13.97], [2.79, 1.92, 14.13], [4.75, 1.02, 14.24], [1.48, 0.35, 14.39], [-0.09, 6.01, 14.5], [6.49, 3.98, 14.66], [-0.03, 1.76, 14.99], [4.5, 4.9, 15.18], [1.68, 4.11, 15.56], [4.55, 1.4, 16.24], [1.73, 0.62, 16.62], [6.26, 3.75, 16.81], [6.51, 1.54, 17.14], [2.79, 6.07, 17.29], [4.75, 5.17, 17.4], [1.48, 4.5, 17.56], [3.44, 3.6, 17.67], [3.24, 1.56, 17.82], [-0.03, 5.91, 18.15], [1.25, 2.48, 18.34], [5.2, 1.7, 18.72], [4.55, 5.55, 19.41], [1.72, 4.75, 19.78], [3.01, 1.32, 19.96], [6.51, 5.7, 20.29], [6.33, 3.67, 20.56], [1.51, 2.73, 20.53], [5.01, 2.07, 20.71], [0.17, 1.17, 20.75], [3.2, 5.74, 20.93], [3.52, 3.48, 21.3], [4.76, 0.09, 21.54], [5.15, 6.03, 21.82], [1.37, 2.89, 22.56], [5.29, 2.26, 22.97], [3.0, 5.43, 22.98], [3.27, 3.24, 23.45], [3.16, 1.23, 23.96], [5.08, 0.36, 23.82], [4.99, 6.15, 23.8], [0.15, 5.25, 23.67], [0.05, 3.29, 24.08], [0.4, 1.16, 24.66], [4.78, 4.22, 24.57], [1.99, 3.74, 24.9], [0.88, 8.71, 6.75], [4.66, 7.84, 7.19], [2.62, 11.07, 7.28], [2.64, 8.8, 7.64], [2.48, 6.68, 7.67], [0.99, 12.46, 7.91], [4.41, 11.75, 8.19], [6.37, 10.86, 7.89], [6.26, 8.8, 8.18], [6.48, 6.64, 8.71], [4.26, 9.76, 8.89], [1.45, 8.93, 9.24], [0.74, 12.74, 9.88], [4.72, 12.02, 10.27], [6.02, 8.6, 10.47], [2.72, 12.96, 10.81], [2.53, 10.91, 10.96], [4.5, 9.97, 11.05], [1.21, 9.34, 11.24], [3.17, 8.42, 11.36], [6.21, 12.96, 11.51], [6.47, 10.76, 11.83], [0.97, 7.32, 12.01], [1.4, 13.1, 12.39], [4.28, 10.39, 13.07], [1.46, 9.6, 13.45], [5.99, 12.74, 13.64], [6.24, 10.52, 13.97], [6.04, 8.49, 14.13], [1.23, 7.58, 14.24], [4.73, 6.92, 14.39], [3.16, 12.58, 14.5], [2.96, 10.54, 14.66], [3.22, 8.33, 14.99], [0.97, 11.47, 15.18], [4.93, 10.68, 15.56], [1.03, 7.97, 16.24], [4.98, 7.18, 16.62], [2.74, 10.32, 16.81], [2.99, 8.1, 17.14], [6.04, 12.64, 17.29], [1.23, 11.73, 17.4], [4.73, 11.07, 17.56], [-0.09, 10.16, 17.67], [6.49, 8.13, 17.82], [3.22, 12.48, 18.15], [4.5, 9.05, 18.34], [1.68, 8.26, 18.72], [1.03, 12.12, 19.41], [4.98, 11.32, 19.82], [6.26, 7.93, 19.97], [2.98, 12.27, 20.3], [2.78, 10.25, 20.57], [4.75, 9.32, 20.58], [1.47, 8.64, 20.74], [3.4, 7.77, 20.76], [6.47, 12.29, 21.01], [-0.03, 10.05, 21.43], [1.23, 6.65, 21.5], [1.64, 12.56, 21.89], [4.53, 9.54, 22.61], [1.78, 8.75, 23.06], [6.23, 12.12, 23.19], [6.47, 9.72, 23.56], [6.4, 7.7, 23.89], [1.55, 6.74, 23.8], [1.48, 12.8, 23.88], [3.44, 11.91, 23.8], [3.2, 9.91, 24.17], [3.43, 7.15, 24.75], [1.21, 10.81, 24.53], [5.04, 9.73, 25.05], [1.19, 9.41, 36.45], [0.9, 11.19, 35.96], [2.88, 8.61, 35.9], [5.95, 10.39, 35.51], [1.27, 11.0, 34.16], [6.4, 10.18, 33.68], [3.02, 10.17, 33.63], [6.06, 11.97, 33.15], [0.1, 9.94, 31.86], [6.52, 11.75, 31.35], [1.84, 9.12, 31.35], [4.88, 10.92, 30.87], [0.24, 11.52, 29.57], [5.36, 10.68, 29.09], [1.99, 10.68, 29.12], [3.72, 9.84, 28.57], [5.87, 10.46, 27.33], [4.25, 9.68, 26.78], [0.85, 9.66, 26.85], [2.58, 8.95, 26.18], [-0.11, 6.78, 36.45], [6.37, 8.56, 35.96], [1.58, 5.98, 35.9], [4.65, 7.77, 35.51], [-0.03, 8.37, 34.16], [5.1, 7.55, 33.68], [1.72, 7.55, 33.63], [4.76, 9.35, 33.15], [5.57, 7.32, 31.86], [5.22, 9.12, 31.35], [0.54, 6.49, 31.35], [3.58, 8.29, 30.83], [5.71, 8.87, 29.56], [4.07, 8.04, 29.02], [0.69, 8.05, 29.05], [2.43, 7.24, 28.45], [4.58, 7.84, 27.21], [2.91, 7.1, 26.6], [6.32, 7.01, 26.72], [1.27, 6.26, 26.01], [5.36, 4.16, 36.45], [5.07, 5.93, 35.96], [0.28, 3.35, 35.9], [3.35, 5.14, 35.51], [5.45, 5.74, 34.16], [3.8, 4.92, 33.68], [0.42, 4.92, 33.63], [3.46, 6.72, 33.15], [4.27, 4.69, 31.86], [3.92, 6.49, 31.35], [6.01, 3.86, 31.35], [2.28, 5.67, 30.81], [4.39, 6.24, 29.54], [2.74, 5.44, 28.98], [6.13, 5.42, 29.01], [1.1, 4.62, 28.45], [3.2, 5.23, 27.14], [1.56, 4.34, 26.61], [4.95, 4.36, 26.76], [6.65, 3.5, 26.2], [4.06, 1.53, 36.45], [3.77, 3.31, 35.96], [5.75, 0.73, 35.9], [2.05, 2.51, 35.51], [4.15, 3.12, 34.16], [2.5, 2.3, 33.68], [5.89, 2.29, 33.63], [2.16, 4.09, 33.15], [2.97, 2.06, 31.86], [2.62, 3.87, 31.35], [4.71, 1.24, 31.35], [0.98, 3.04, 30.82], [3.07, 3.63, 29.53], [1.42, 2.81, 28.99], [4.82, 2.8, 29.02], [6.55, 1.96, 28.45], [1.85, 2.52, 27.19], [0.17, 1.65, 26.6], [3.57, 1.65, 26.76], [5.24, 0.79, 26.09], [2.49, 12.04, 36.45], [2.47, 0.68, 35.96], [4.18, 11.23, 35.9], [0.48, 13.02, 35.51], [2.85, 0.49, 34.16], [0.93, 12.8, 33.68], [4.32, 12.8, 33.63], [0.86, 1.47, 33.15], [1.4, 12.57, 31.86], [1.32, 1.24, 31.35], [3.14, 11.74, 31.35], [6.46, 0.42, 30.84], [1.78, 1.02, 29.55], [0.15, 0.19, 29.03], [3.54, 0.2, 29.1], [5.01, 12.49, 28.59], [0.3, 13.05, 27.2], [5.4, 12.21, 26.78], [2.1, 12.27, 26.86], [3.79, 11.44, 26.37]], "relaxed_positions_A": [[4.4, 2.14, 6.75], [1.41, 1.27, 7.19], [6.15, 4.51, 7.28], [6.16, 2.23, 7.64], [6.01, 0.11, 7.67], [4.51, 5.89, 7.91], [1.16, 5.18, 8.19], [3.12, 4.3, 7.89], [3.01, 2.24, 8.18], [3.23, 0.07, 8.71], [1.01, 3.2, 8.89], [4.98, 2.36, 9.24], [4.26, 6.18, 9.88], [1.47, 5.46, 10.27], [2.77, 2.03, 10.47], [6.24, 6.39, 10.81], [6.05, 4.34, 10.96], [1.25, 3.4, 11.05], [4.73, 2.78, 11.24], [6.7, 1.85, 11.36], [2.96, 6.4, 11.51], [3.22, 4.19, 11.83], [4.5, 0.75, 12.01], [4.93, 6.53, 12.39], [1.03, 3.82, 13.07], [4.98, 3.03, 13.45], [2.74, 6.17, 13.64], [2.99, 3.96, 13.97], [2.79, 1.92, 14.13], [4.75, 1.02, 14.24], [1.48, 0.35, 14.39], [-0.09, 6.01, 14.5], [6.49, 3.98, 14.66], [-0.03, 1.76, 14.99], [4.5, 4.9, 15.18], [1.68, 4.11, 15.56], [4.55, 1.4, 16.24], [1.73, 0.62, 16.62], [6.26, 3.75, 16.81], [6.51, 1.54, 17.14], [2.79, 6.07, 17.29], [4.75, 5.17, 17.4], [1.48, 4.5, 17.56], [3.44, 3.6, 17.67], [3.24, 1.56, 17.82], [-0.03, 5.91, 18.15], [1.25, 2.48, 18.34], [5.2, 1.7, 18.72], [4.55, 5.55, 19.41], [1.72, 4.75, 19.77], [3.01, 1.33, 19.96], [6.51, 5.7, 20.3], [6.32, 3.67, 20.56], [1.51, 2.73, 20.54], [5.01, 2.07, 20.72], [0.17, 1.17, 20.74], [3.21, 5.74, 20.93], [3.52, 3.48, 21.3], [4.76, 0.08, 21.53], [5.16, 6.02, 21.82], [1.37, 2.89, 22.56], [5.3, 2.25, 22.96], [3.0, 5.44, 22.98], [3.27, 3.25, 23.45], [3.16, 1.24, 23.95], [5.07, 0.35, 23.84], [4.99, 6.15, 23.82], [0.15, 5.25, 23.65], [0.05, 3.3, 24.09], [0.39, 1.17, 24.69], [4.79, 4.22, 24.54], [1.99, 3.76, 24.91], [0.88, 8.71, 6.75], [4.66, 7.84, 7.19], [2.62, 11.07, 7.28], [2.64, 8.8, 7.64], [2.48, 6.68, 7.67], [0.99, 12.46, 7.91], [4.41, 11.75, 8.19], [6.37, 10.86, 7.89], [6.26, 8.8, 8.18], [6.48, 6.64, 8.71], [4.26, 9.76, 8.89], [1.45, 8.93, 9.24], [0.74, 12.74, 9.88], [4.72, 12.02, 10.27], [6.02, 8.6, 10.47], [2.72, 12.96, 10.81], [2.53, 10.91, 10.96], [4.5, 9.97, 11.05], [1.21, 9.34, 11.24], [3.17, 8.42, 11.36], [6.21, 12.96, 11.51], [6.47, 10.76, 11.83], [0.97, 7.32, 12.01], [1.4, 13.1, 12.39], [4.28, 10.39, 13.07], [1.46, 9.6, 13.45], [5.99, 12.74, 13.64], [6.24, 10.52, 13.97], [6.04, 8.49, 14.13], [1.23, 7.58, 14.24], [4.73, 6.92, 14.39], [3.16, 12.58, 14.5], [2.96, 10.54, 14.66], [3.22, 8.33, 14.99], [0.97, 11.47, 15.18], [4.93, 10.68, 15.56], [1.03, 7.97, 16.24], [4.98, 7.18, 16.62], [2.74, 10.32, 16.81], [2.99, 8.1, 17.14], [6.04, 12.64, 17.29], [1.23, 11.73, 17.4], [4.73, 11.07, 17.56], [-0.09, 10.16, 17.67], [6.49, 8.13, 17.82], [3.22, 12.48, 18.15], [4.5, 9.05, 18.34], [1.68, 8.26, 18.72], [1.03, 12.12, 19.41], [4.98, 11.32, 19.81], [6.26, 7.94, 19.97], [2.98, 12.27, 20.32], [2.77, 10.25, 20.56], [4.75, 9.32, 20.58], [1.47, 8.64, 20.75], [3.41, 7.77, 20.75], [6.47, 12.3, 21.02], [-0.03, 10.05, 21.44], [1.23, 6.64, 21.49], [1.64, 12.57, 21.89], [4.53, 9.56, 22.61], [1.79, 8.73, 23.05], [6.23, 12.14, 23.19], [6.46, 9.71, 23.58], [6.4, 7.7, 23.87], [1.55, 6.72, 23.81], [1.48, 12.81, 23.9], [3.45, 11.91, 23.79], [3.19, 9.92, 24.16], [3.42, 7.11, 24.78], [1.22, 10.81, 24.47], [5.02, 9.7, 25.05], [1.2, 9.39, 36.47], [0.91, 11.17, 35.98], [2.89, 8.59, 35.92], [5.97, 10.38, 35.53], [1.29, 10.98, 34.18], [6.41, 10.16, 33.7], [3.03, 10.15, 33.65], [6.07, 11.95, 33.17], [0.11, 9.92, 31.88], [6.54, 11.73, 31.37], [1.85, 9.1, 31.37], [4.89, 10.9, 30.89], [0.24, 11.5, 29.59], [5.36, 10.67, 29.1], [1.98, 10.66, 29.13], [3.71, 9.84, 28.58], [5.85, 10.45, 27.34], [4.23, 9.68, 26.77], [0.84, 9.66, 26.87], [2.57, 8.95, 26.17], [-0.1, 6.77, 36.47], [6.38, 8.54, 35.98], [1.59, 5.96, 35.92], [4.67, 7.75, 35.53], [-0.01, 8.35, 34.18], [5.11, 7.53, 33.7], [1.73, 7.53, 33.65], [4.77, 9.33, 33.17], [5.58, 7.3, 31.88], [5.24, 9.1, 31.37], [0.55, 6.47, 31.37], [3.59, 8.27, 30.86], [5.71, 8.86, 29.58], [4.06, 8.03, 29.04], [0.69, 8.03, 29.07], [2.42, 7.23, 28.47], [4.56, 7.84, 27.23], [2.9, 7.1, 26.61], [6.3, 7.01, 26.73], [1.25, 6.24, 26.01], [5.37, 4.14, 36.47], [5.08, 5.91, 35.98], [0.29, 3.33, 35.92], [3.37, 5.12, 35.53], [5.46, 5.73, 34.18], [3.81, 4.9, 33.7], [0.43, 4.9, 33.65], [3.47, 6.7, 33.17], [4.28, 4.67, 31.88], [3.94, 6.47, 31.37], [6.02, 3.85, 31.37], [2.29, 5.65, 30.84], [4.4, 6.23, 29.55], [2.74, 5.43, 28.99], [6.14, 5.41, 29.04], [1.1, 4.61, 28.46], [3.2, 5.23, 27.16], [1.56, 4.34, 26.62], [4.96, 4.37, 26.8], [6.65, 3.5, 26.21], [4.07, 1.51, 36.47], [3.78, 3.29, 35.98], [5.76, 0.71, 35.92], [2.07, 2.5, 35.53], [4.16, 3.1, 34.18], [2.51, 2.28, 33.7], [5.9, 2.27, 33.65], [2.17, 4.08, 33.17], [2.98, 2.04, 31.88], [2.64, 3.85, 31.37], [4.72, 1.22, 31.37], [0.98, 3.03, 30.85], [3.08, 3.62, 29.54], [1.42, 2.8, 29.01], [4.82, 2.79, 29.04], [6.55, 1.96, 28.48], [1.84, 2.52, 27.21], [0.16, 1.65, 26.62], [3.55, 1.63, 26.79], [5.22, 0.78, 26.11], [2.5, 12.02, 36.47], [2.48, 0.66, 35.98], [4.19, 11.21, 35.92], [0.49, 13.0, 35.53], [2.86, 0.47, 34.18], [0.94, 12.78, 33.7], [4.33, 12.78, 33.65], [0.87, 1.45, 33.17], [1.41, 12.55, 31.88], [1.34, 1.22, 31.37], [3.15, 11.73, 31.37], [6.46, 0.4, 30.86], [1.79, 1.0, 29.56], [0.14, 0.17, 29.04], [3.54, 0.18, 29.11], [4.99, 12.48, 28.6], [0.28, 13.05, 27.22], [5.39, 12.2, 26.78], [2.07, 12.25, 26.86], [3.78, 11.43, 26.35]], "largest_force_eV_per_A": 0.024}, "notes_on_the_results": {"known_limit": "Against measurements of liquid metals on crystals with a gap, this method's works of separation did worse than predicting no change. They are those of ideal, clean faces, and can be many times the measured ones, above all on diamond, SiC and nitrides. "}, "run_times": ["structure search with the learned potential PET-MAD and D3 (244 atoms): 568 s on 16 vCPUs (AMD EPYC).", "r²SCAN+rVV10 potentials and edges of a bulk crystal in our DFT code (12 atoms): 6 s on 16 vCPUs (AMD EPYC).", "HSE06 band edges of a bulk crystal in our DFT code (12 atoms): 7 s on 16 vCPUs (AMD EPYC).", "r²SCAN+rVV10 relaxation of a slab in our DFT code, 3 runs (100 to 244 atoms): 110 to 1,343 s each on 16 vCPUs (AMD EPYC).", "r²SCAN+rVV10 single point of a slab in our DFT code (244 atoms): 533 s on 60 vCPUs (AMD EPYC).", "r²SCAN+rVV10 single point of a slab in our DFT code, 2 runs (100 to 144 atoms): 174 to 199 s each on 16 vCPUs (AMD EPYC)."]}